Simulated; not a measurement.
{"formula": "FrCl4", "space_group": "P1", "property": "effective masses", "method": {"name": "r²SCAN+rVV10 without spin–orbit coupling or phonons, as the bare bands' conductivity masses, averaged over each edge's carriers at 300 K", "program": "The DFT code and BoltzTraP2 26.3.1", "known_error": "In our tests against HSE06 with spin–orbit coupling, r²SCAN's mean masses were 8% off for the electrons of 12 semiconductors and 13% off for the holes of nine, which were mostly too light."}, "notes": ["A carrier's mass is the harmonic mean over directions.", "The distance to the next band is the least at one k-point, among the states within 0.1 eV of the edge.", "Values are capped at 50 mₑ. A heavier mass is only rough, and the interpolation's noise can make it far too light.", "Coordinates of k are in the reciprocal axes of the conventional cell.", "The remaining notes are on the crystal's structure and ground state.", "Nearly all the compounds of Fr from which the hull is built are copies of like elements' compounds, so a missing competing phase is likelier than usual.", "DFT overbinds the Cl₃⁻ ion. In our test of the free ion, Cl⁻ and Cl₂ bind by 1.07 eV in CCSD(T), but by 1.50 in r²SCAN and 1.29 in HSE06. So a crystal that holds it can seem more stable than it is, by about that difference for each ion. In our tests on three salts of Br₃⁻ and I₃⁻, which are measured from the solid halogens, r²SCAN and HSE06 differed by under 0.1 eV, against 0.6 to 0.7 for those of F₃⁻.", "The gap of a halide in r²SCAN+rVV10 is typically 25 to 35% too narrow, by our tests."], "caution": "The crystal's structure or ground state is in some doubt; see the notes after the results.", "structure": {"cell": {"a": 5.441, "b": 6.985, "c": 9.313, "alpha": 94.45, "beta": 91.87, "gamma": 105.21}, "sites": [["Fr", "1a", 0, 0, 0], ["Fr", "1a", 0.523, 0.5825, 0.4972], ["Cl", "1a", 0.1094, 0.8123, 0.3234], ["Cl", "1a", 0.3312, 0.6082, 0.1182], ["Cl", "1a", 0.5118, 0.0699, 0.3206], ["Cl", "1a", 0.5222, 0.4712, 0.9707], ["Cl", "1a", 0.4902, 0.9835, 0.7528], ["Cl", "1a", 0.7773, 0.2922, 0.7428], ["Cl", "1a", 0.8751, 0.2949, 0.3095], ["Cl", "1a", 1.0467, 0.6034, 0.7378]], "relaxed_in": "r²SCAN+rVV10", "starting_structure": "a guess, made by putting other elements into another crystal's structure, with its cell estimated from like compounds, by learned potentials and a fit to DFT's volumes"}, "values": {"electron_mass_mₑ": 0.42, "electron_masses_by_direction_mₑ": {"along [110]": 0.14, "across that direction": "over 50"}, "electron_density_of_states_mass_mₑ": 5.9, "effective_density_of_conduction_states_at_300_K_per_cm3": 3.6e+20, "conduction_bottom_at": "zone-boundary point k = (0.5, 0, −0.5)", "distance_to_the_next_conduction_band_eV": 0.23, "hole_mass_mₑ": 1.2, "hole_masses_by_direction_mₑ": {"along [110]": 0.4, "at 22° from [1−10]": "over 50", "at 16° from the normal to the ab plane": "over 50"}, "hole_density_of_states_mass_mₑ": 7.3, "effective_density_of_valence_states_at_300_K_per_cm3": 5e+20, "valence_top_at": "near k = (0.3, 0.19, 0.4)", "distance_to_the_next_valence_band_eV": 0.03}, "ground_state": {"method": "r²SCAN+rVV10", "program": "dft", "energy_above_hull_meV_per_atom": 23, "magnetic_order": "none"}, "notes_on_the_results": {"notes": ["Electrons, whose edge lies at the zone-boundary point k = (0.5, 0, −0.5): 0.14 mₑ along [110] and over 610 across that direction, with a harmonic mean of 0.42. Their density-of-states mass, with all bands and valleys, is 5.86 mₑ. At the edge's own wavevector, the next band lies 0.35 eV higher. Among the states within 0.1 eV of the edge, that vertical distance falls to about 0.23 eV.", "The valence band comes within 0.02 eV of its top at the zone-boundary point k = (0.5, 0, −0.5) too.", "Holes, whose edge lies at a point near k = (0.3, 0.19, 0.4): 0.40 mₑ along [110], 77 at 22° from [1−10] and 270 at 16° from the normal to the ab plane, with a harmonic mean of 1.20. Their band comes within 0.02 eV of that edge at the zone-boundary point k = (0.5, 0, −0.5), where the gap counts as direct. Their density-of-states mass, with all bands and valleys, is 7.31 mₑ. At the edge's own wavevector, the next band lies 0.12 eV lower. Among the states within 0.1 eV of the edge, that vertical distance falls to about 0.03 eV.", "The interpolation failed our checks on a uniform k-mesh of 160 points, so these masses are from one of 462, with any finer points near the band edges.", "The remaining notes are on the crystal's structure and ground state.", "The crystal's relaxation moved far from the starting structure.", "Another structure of this formula, one built by analogy with a form of CsI₄, in space group P2_1/c, lies 8 meV per atom below the crystal."]}, "run_times": {"this_property": ["r²SCAN+rVV10 single point with band energies, 10 runs (10 atoms, 32 k-points): from 15 s (bands at 82 k-points) to 2.9 min (bands at 773 k-points) on 16 vCPUs, summing to 12 min.", "r²SCAN+rVV10 single point with band energies, 2 runs (10 atoms, 32 k-points, bands at 2 k-points): 27 to 32 s each on 4 vCPUs (AMD EPYC).", "BoltzTraP2, band interpolation and Boltzmann transport (10 atoms, 8 bands, 616 irreducible k-points): 10 s on 4 vCPUs (AMD EPYC).", "BoltzTraP2, band interpolation and Boltzmann transport (10 atoms, 8 bands, 1,763 irreducible k-points): 28 s on 32 vCPUs (AMD EPYC).", "Together these used 3.6 vCPU-hours."]}}